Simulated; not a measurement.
{"material": "C2/m Sc₂Si₂O₇(010) on R3m Sb₂TeSe₂(0001)", "family": "junctions of semiconductors and insulators", "design": {"substrate": "Sb2TeSe2", "film": "Sc2Si2O7", "fit": 1}, "method": "One abrupt interface between two stoichiometric slabs in vacuum, at 0 K, with the film strained to the substrate. Indices are on the axes of each space group's standard setting. Each crystal was relaxed beforehand in r²SCAN+rVV10 in VASP. The learned potential PET-MAD ranked its faces and endings, and with D3 chose the arrangement, and but for magnetic metals and some other magnets set the film's thinning and inner displacements and each slab's far face, which DFT holds as they are. r²SCAN+rVV10 in our DFT code (PAW, 480 eV, dipole correction) relaxed up to 6 Å on each side of the interface, and the same atoms of each slab alone, for up to three pairs of endings. The values are those of the pair with the highest work of separation less the cost of its two cuts, which is the potential's less what the bare slabs gain in DFT. Band edges are those of the unstrained bulk crystals in HSE06, plus any spin–orbit shift, lined up by the atoms' potentials in each slab's middle, and followed to the interface along any field there. The spin–orbit shifts of Sb₂TeSe₂ are HSE06's own, on that build. They're how far the whole zone's edges move, against the mean potential, when the coupling is turned on. A bare slab's levels follow its field only until a band edge reaches the Fermi level, but the dipole follows it all the way, as the joined cell's levels do.", "check_against_measurements": {"summary": "The valence offsets were compared with published measurements on 103 pairs, whatever face was measured, and the conduction offsets on 40, many of them derived from measured gaps. They were 0.91 and 0.93 eV off (root mean square). Half of the valence offsets were within 0.38 eV, but 19 missed by over 1 eV, and the worst by 3.9 eV. Sorted afterwards, those with a face that is said to be made neutral by a partly filled plane, or with a warning of a field, did no better than predicting no change, and those with a gap of over 6 eV were about 1.2 eV off. The work and the dipole are unchecked. About a fifth of the library was added after this comparison: most of its magnets, ordered alloys and semimetals, every crystal of over 24 atoms, and those with Pr, Nd or a noble gas.", "properties": {"valence offset": {"bar": "missed, with a mean error in a change of 0.92 eV, against a bar of 0.35 and 1.76 for predicting no change", "least_change_taken_as_resolved": "0.95 eV"}, "conduction offset": {"bar": "missed, with a mean error in a change of 0.70 eV, against a bar of 0.35 and 1.42 for predicting no change", "least_change_taken_as_resolved": "0.95 eV"}}}, "known_limit": "Our DFT code often warns that a k-mesh, which is shifted off Γ, lacks the crystal's symmetry. For 107 bulk crystals with that warning, the HSE06 gaps were within 0.1 eV of VASP's. Its effect on the slabs is untested.", "warnings": ["Nothing tests how far the two crystals would react in time, or whether this interface could be grown. Other faces, endings or oxygen contents can give very different values."], "caution": "Some of these results are doubtful; see the notes after them.", "substrate": {"formula": "Sb2TeSe2", "space_group": "R3m", "lattice_lengths_A": [4.113, 4.113, 29.757], "face": "(0001)", "cells_in_the_ending": 1, "outer_planes_before_relaxing": "Te, Sb at 1.8 Å", "on_the_relaxed_bare_face": "each element's outermost atom lies at a depth of 0.0 Å for Te, 1.8 Å for Sb and 3.6 Å for Se", "hse06_gap_eV": 0.33, "r2scan_rvv10_gap_without_spin_orbit_coupling_eV": 0.57, "spin_orbit_coupling_included": true, "bare_ionisation_energy_eV": null, "bare_electron_affinity_eV": null}, "film": {"formula": "Sc2Si2O7", "space_group": "C2/m", "lattice_lengths_A": [6.513, 8.496, 4.681], "face": "(010)", "cells_in_the_ending": 1, "outer_planes_before_relaxing": "ScO₂, Si₂O₃ at 1.6 Å, ScO₂ at 3.1 Å", "on_the_relaxed_bare_face": "each element's outermost atom lies at a depth of 0.0 Å for O, 0.1 Å for Sc and 1.4 Å for Si", "note": "The lattice lengths are the unstrained crystal's, and the bare levels the strained film's.", "hse06_gap_eV": 6.39, "r2scan_rvv10_gap_without_spin_orbit_coupling_eV": 4.94, "spin_orbit_coupling_included": false, "bare_ionisation_energy_eV": 7.35, "bare_electron_affinity_eV": 0.96}, "fit": "3 cells of Sc₂Si₂O₇(010) on 6 of Sb₂TeSe₂(0001), with [101] along [10-10], in 87.9 Å² and 255 atoms; the film is strained by +2.3% and −3.7% in the plane and +0.3% along its normal", "values": {"valence_offset_eV": -2.27, "conduction_offset_eV": 3.78, "work_of_separation_J_per_m2": 0.39, "shortest_distance_across_A": 3.03, "interface_dipole_eV": 0.13, "alignment": "straddling (type I), with the lower conduction edge in Sb₂TeSe₂ and the higher valence edge in Sb₂TeSe₂"}, "standard_errors": {"valence_offset_eV": 0.11, "conduction_offset_eV": 0.11, "interface_dipole_eV": 0.11}, "definitions": {"valence_offset_eV": "The film's valence edge less the substrate's.", "conduction_offset_eV": "The film's conduction edge less the substrate's.", "work_of_separation_J_per_m2": "The energy to part the interface into two relaxed slabs, with the film still strained.", "shortest_distance_across_A": "The shortest distance between an atom of the substrate and one of the film.", "interface_dipole_eV": "How far joining raises the film's levels against the substrate's, from where a common vacuum level puts them.", "standard_errors": "Rough allowances for tied endings, a field in a slab, charge in r²SCAN's bands or a semimetal's gap on the k-mesh. They aren't statistical, and leave out the method's own error."}, "search": ["the learned potential PET-MAD, with D3's dispersion, relaxed 32 placings, and has a work of separation of 0.39 J/m² for this one", "Sb₂TeSe₂ ends, before relaxing and in one cell of its face, in Te, Sb at 1.8 Å", "Sc₂Si₂O₇ ends, before relaxing and in one cell of its face, in ScO₂, Si₂O₃ at 1.6 Å, ScO₂ at 3.1 Å"], "other_endings": [], "bonding": "shortest distance across 3.03 Å (O–Te, the film's atom first); contacts within 1.17 times their covalent radii and 0.7 Å of both atoms' shortest: Sc–Te 4.5 per nm² at 3.10–3.45 Å", "structure": {"cell_A": [[0.0, 7.125, 0.0], [-12.34, 0.0, 0.0], [0.0, 0.0, 64.0]], "symbols": "Se Sb Se Sb Te Se Sb Se Sb Te Se Sb Se Sb Te Se Sb Se Sb Te Se Sb Se Sb Te Se Sb Se Sb Te Se Sb Se Sb Te Se Sb Se Sb Te Se Sb Se Sb Te Se Sb Se Sb Te Se Sb Se Sb Te Se Sb Se Sb Te Se Sb Se Sb Te Se Sb Se Sb Te Se Sb Se Sb Te Se Sb Se Sb Te Se Sb Se Sb Te Se Sb Se Sb Te Sc O O Si Si O O O O O Sc Sc O O Si Si O O O O O Sc Sc O O Si Si O O O O O Sc Sc O O Si Si O O O O O Sc Sc O O Si Si O O O O O Sc Sc O O Si Si O O O O O Sc Sc O O Si Si O O O O O Sc Sc O O Si Si O O O O O Sc Sc O O Si Si O O O O O Sc Sc O O Si Si O O O O O Sc Sc O O Si Si O O O O O Sc Sc O O Si Si O O O O O Sc Sc O O Si Si O O O O O Sc Sc O O Si Si O O O O O Sc Sc O O Si Si O O O O O Sc", "substrate_atoms": 90, "positions_from_the_learned_potential_A": [[-8.22, 2.37, 7.28], [-6.17, 3.56, 8.77], [-6.16, 1.19, 10.6], [-8.23, 2.37, 12.45], [-8.23, 0.0, 14.22], [-6.17, 1.19, 17.21], [-8.23, 2.37, 18.72], [-8.23, 0.0, 20.52], [-6.17, 1.19, 22.37], [-8.23, 2.37, 24.14], [-8.23, 0.0, 27.13], [-6.17, 1.19, 28.63], [-8.28, 2.37, 30.38], [-4.27, 0.01, 32.26], [-6.17, 1.21, 34.1], [-10.28, 5.94, 7.28], [-8.22, 7.12, 8.77], [-8.22, 4.75, 10.6], [-10.28, 5.94, 12.45], [-10.28, 3.56, 14.22], [-8.23, 4.75, 17.21], [-10.28, 5.94, 18.72], [-10.28, 3.56, 20.52], [-8.23, 4.75, 22.37], [-10.28, 5.94, 24.14], [-10.28, 3.56, 27.13], [-8.23, 4.75, 28.63], [-10.24, 5.89, 30.45], [-6.17, 3.49, 32.28], [-8.28, 4.81, 34.13], [-4.11, 2.37, 7.28], [-2.05, 3.56, 8.77], [-2.05, 1.19, 10.6], [-4.11, 2.37, 12.45], [-4.11, 0.0, 14.22], [-2.06, 1.19, 17.21], [-4.11, 2.37, 18.72], [-4.11, 0.0, 20.52], [-2.06, 1.19, 22.37], [-4.11, 2.37, 24.14], [-4.11, 0.0, 27.13], [-2.06, 1.19, 28.63], [-4.19, 2.39, 30.48], [-12.32, 7.09, 32.35], [-2.01, 1.16, 33.98], [-6.17, 5.94, 7.28], [-4.11, 7.12, 8.77], [-4.11, 4.75, 10.6], [-6.17, 5.94, 12.45], [-6.17, 3.56, 14.22], [-4.11, 4.75, 17.21], [-6.17, 5.94, 18.72], [-6.17, 3.56, 20.52], [-4.11, 4.75, 22.37], [-6.17, 5.94, 24.14], [-6.17, 3.56, 27.13], [-4.11, 4.75, 28.63], [-6.12, 5.97, 30.44], [-1.92, 3.56, 32.29], [-4.17, 4.72, 33.95], [-12.34, 2.37, 7.28], [-10.28, 3.56, 8.77], [-10.28, 1.19, 10.6], [-12.34, 2.37, 12.45], [-12.34, 0.0, 14.22], [-10.28, 1.19, 17.21], [-0.0, 2.37, 18.72], [-12.34, 0.0, 20.52], [-10.28, 1.19, 22.37], [-12.34, 2.37, 24.14], [-12.34, 0.0, 27.13], [-10.28, 1.19, 28.63], [-0.02, 2.38, 30.46], [-8.26, 0.02, 32.35], [-10.24, 1.19, 34.11], [-2.05, 5.94, 7.28], [-12.34, 7.12, 8.77], [-12.33, 4.75, 10.6], [-2.06, 5.94, 12.45], [-2.06, 3.56, 14.22], [-12.34, 4.75, 17.21], [-2.06, 5.94, 18.72], [-2.06, 3.56, 20.52], [-12.34, 4.75, 22.37], [-2.06, 5.94, 24.14], [-2.06, 3.56, 27.13], [-0.0, 4.75, 28.63], [-2.02, 5.95, 30.45], [-10.27, 3.65, 32.39], [-0.02, 4.75, 34.15], [-5.19, 4.32, 56.62], [-7.12, 3.83, 56.72], [-7.37, 0.05, 56.72], [-6.52, 7.02, 55.36], [-7.97, 3.98, 55.36], [-9.3, 3.13, 55.49], [-5.84, 5.52, 55.17], [-8.64, 5.49, 55.17], [-7.32, 0.35, 53.99], [-7.17, 3.53, 53.99], [-5.18, 4.31, 53.59], [-7.24, 1.94, 52.66], [-5.09, 5.95, 52.35], [-9.4, 5.05, 52.35], [-8.58, 4.62, 51.01], [-5.92, 6.39, 51.01], [-7.25, 5.51, 51.01], [-7.96, 3.1, 51.01], [-6.52, 0.78, 51.01], [-9.39, 5.05, 49.66], [-5.11, 5.96, 49.66], [-7.24, 1.94, 49.38], [-5.19, 4.32, 48.38], [-7.16, 3.58, 48.1], [-7.33, 0.3, 48.1], [-6.52, 6.99, 46.75], [-7.97, 4.01, 46.75], [-9.31, 3.14, 46.75], [-5.91, 5.48, 46.75], [-8.57, 5.53, 46.75], [-7.33, 0.3, 45.39], [-7.16, 3.58, 45.39], [-5.19, 4.31, 45.12], [-7.24, 1.94, 44.11], [-5.1, 5.95, 43.84], [-9.39, 5.05, 43.84], [-8.58, 4.62, 42.49], [-5.92, 6.39, 42.48], [-7.25, 5.51, 42.49], [-7.96, 3.1, 42.49], [-6.52, 0.78, 42.49], [-9.39, 5.05, 41.14], [-5.1, 5.96, 41.14], [-7.25, 1.94, 40.83], [-5.2, 4.32, 39.91], [-7.2, 3.53, 39.5], [-7.34, 0.33, 39.51], [-6.54, 7.03, 38.14], [-7.96, 3.97, 38.11], [-9.29, 3.12, 37.9], [-5.83, 5.55, 38.32], [-8.63, 5.47, 38.29], [-7.38, 0.07, 36.77], [-7.05, 3.79, 36.79], [-5.13, 4.36, 36.86], [-9.3, 6.69, 56.62], [-11.23, 6.21, 56.72], [-11.49, 2.43, 56.72], [-10.64, 2.27, 55.36], [-12.08, 6.36, 55.36], [-1.08, 5.51, 55.49], [-9.96, 0.77, 55.17], [-0.41, 0.74, 55.17], [-11.43, 2.72, 53.99], [-11.29, 5.91, 53.99], [-9.3, 6.69, 53.59], [-11.36, 4.32, 52.66], [-9.2, 1.2, 52.35], [-1.17, 0.3, 52.35], [-0.35, 6.99, 51.01], [-10.03, 1.64, 51.01], [-11.36, 0.76, 51.01], [-12.08, 5.48, 51.01], [-10.63, 3.16, 51.01], [-1.16, 0.3, 49.66], [-9.22, 1.21, 49.66], [-11.36, 4.31, 49.38], [-9.3, 6.69, 48.38], [-11.27, 5.95, 48.1], [-11.44, 2.68, 48.1], [-10.63, 2.24, 46.75], [-12.09, 6.39, 46.75], [-1.08, 5.51, 46.75], [-10.02, 0.73, 46.75], [-0.35, 0.78, 46.75], [-11.44, 2.68, 45.39], [-11.28, 5.96, 45.39], [-9.3, 6.69, 45.12], [-11.36, 4.32, 44.11], [-9.22, 1.2, 43.84], [-1.16, 0.3, 43.84], [-0.35, 6.99, 42.49], [-10.03, 1.64, 42.48], [-11.36, 0.76, 42.49], [-12.08, 5.48, 42.49], [-10.63, 3.16, 42.49], [-1.17, 0.3, 41.14], [-9.21, 1.2, 41.14], [-11.35, 4.32, 40.83], [-9.29, 6.69, 39.89], [-11.26, 5.94, 39.54], [-11.4, 2.73, 39.48], [-10.64, 2.28, 38.09], [-12.06, 6.36, 38.17], [-1.03, 5.45, 38.14], [-9.97, 0.77, 38.27], [-0.42, 0.72, 38.31], [-11.53, 2.46, 36.76], [-11.25, 6.15, 36.79], [-9.32, 6.67, 36.8], [-1.07, 1.94, 56.62], [-3.0, 1.46, 56.72], [-3.26, 4.8, 56.72], [-2.41, 4.65, 55.36], [-3.85, 1.61, 55.36], [-5.19, 0.76, 55.49], [-1.73, 3.15, 55.17], [-4.53, 3.11, 55.17], [-3.2, 5.1, 53.99], [-3.06, 1.16, 53.99], [-1.07, 1.94, 53.59], [-3.13, 6.69, 52.66], [-0.98, 3.58, 52.35], [-5.29, 2.68, 52.35], [-4.46, 2.24, 51.01], [-1.8, 4.01, 51.01], [-3.14, 3.14, 51.01], [-3.85, 0.73, 51.01], [-2.4, 5.53, 51.01], [-5.27, 2.68, 49.66], [-0.99, 3.58, 49.66], [-3.13, 6.69, 49.38], [-1.07, 1.94, 48.38], [-3.05, 1.2, 48.1], [-3.22, 5.05, 48.1], [-2.41, 4.62, 46.75], [-3.86, 1.64, 46.75], [-5.19, 0.76, 46.75], [-1.79, 3.1, 46.75], [-4.46, 3.16, 46.75], [-3.22, 5.05, 45.39], [-3.05, 1.21, 45.39], [-1.07, 1.94, 45.12], [-3.13, 6.69, 44.11], [-0.99, 3.58, 43.84], [-5.27, 2.68, 43.84], [-4.46, 2.24, 42.49], [-1.8, 4.01, 42.48], [-3.14, 3.14, 42.49], [-3.85, 0.73, 42.49], [-2.4, 5.53, 42.49], [-5.29, 2.68, 41.15], [-0.97, 3.57, 41.15], [-3.13, 6.69, 40.84], [-1.06, 1.93, 39.91], [-3.08, 1.16, 39.53], [-3.2, 5.07, 39.56], [-2.38, 4.63, 38.21], [-3.89, 1.63, 38.18], [-5.25, 0.83, 38.04], [-1.74, 3.11, 38.34], [-4.51, 3.15, 38.34], [-3.19, 4.86, 36.83], [-3.07, 1.44, 36.8], [-1.12, 1.91, 36.85]], "relaxed_positions_A": [[-8.22, 2.37, 7.28], [-6.17, 3.56, 8.77], [-6.16, 1.19, 10.6], [-8.23, 2.37, 12.45], [-8.23, 0.0, 14.22], [-6.17, 1.19, 17.21], [-8.23, 2.37, 18.72], [-8.23, 0.0, 20.52], [-6.17, 1.19, 22.37], [-8.23, 2.37, 24.14], [-8.23, 0.0, 27.13], [-6.17, 1.19, 28.63], [-8.27, 2.37, 30.42], [-4.25, 0.01, 32.21], [-6.16, 1.19, 34.13], [-10.28, 5.94, 7.28], [-8.22, 7.12, 8.77], [-8.22, 4.75, 10.6], [-10.28, 5.94, 12.45], [-10.28, 3.56, 14.22], [-8.23, 4.75, 17.21], [-10.28, 5.94, 18.72], [-10.28, 3.56, 20.52], [-8.23, 4.75, 22.37], [-10.28, 5.94, 24.14], [-10.28, 3.56, 27.13], [-8.23, 4.75, 28.63], [-10.25, 5.9, 30.47], [-6.16, 3.5, 32.29], [-8.26, 4.77, 34.14], [-4.11, 2.37, 7.28], [-2.05, 3.56, 8.77], [-2.05, 1.19, 10.6], [-4.11, 2.37, 12.45], [-4.11, 0.0, 14.22], [-2.06, 1.19, 17.21], [-4.11, 2.37, 18.72], [-4.11, 0.0, 20.52], [-2.06, 1.19, 22.37], [-4.11, 2.37, 24.14], [-4.11, 0.0, 27.13], [-2.06, 1.19, 28.63], [-4.16, 2.38, 30.5], [-12.32, 7.09, 32.33], [-2.03, 1.15, 33.99], [-6.17, 5.94, 7.28], [-4.11, 7.12, 8.77], [-4.11, 4.75, 10.6], [-6.17, 5.94, 12.45], [-6.17, 3.56, 14.22], [-4.11, 4.75, 17.21], [-6.17, 5.94, 18.72], [-6.17, 3.56, 20.52], [-4.11, 4.75, 22.37], [-6.17, 5.94, 24.14], [-6.17, 3.56, 27.13], [-4.11, 4.75, 28.63], [-6.14, 5.95, 30.47], [-1.92, 3.54, 32.27], [-4.14, 4.72, 33.96], [-12.34, 2.37, 7.28], [-10.28, 3.56, 8.77], [-10.28, 1.19, 10.6], [-12.34, 2.37, 12.45], [-12.34, 0.0, 14.22], [-10.28, 1.19, 17.21], [0.0, 2.37, 18.72], [-12.34, 0.0, 20.52], [-10.28, 1.19, 22.37], [-12.34, 2.37, 24.14], [-12.34, 0.0, 27.13], [-10.28, 1.19, 28.63], [-0.01, 2.37, 30.48], [-8.26, 0.01, 32.39], [-10.26, 1.2, 34.12], [-2.05, 5.94, 7.28], [-12.34, 7.12, 8.77], [-12.33, 4.75, 10.6], [-2.06, 5.94, 12.45], [-2.06, 3.56, 14.22], [-12.34, 4.75, 17.21], [-2.06, 5.94, 18.72], [-2.06, 3.56, 20.52], [-12.34, 4.75, 22.37], [-2.06, 5.94, 24.14], [-2.06, 3.56, 27.13], [0.0, 4.75, 28.63], [-2.03, 5.95, 30.47], [-10.26, 3.64, 32.34], [-0.01, 4.74, 34.14], [-5.19, 4.31, 56.63], [-7.11, 3.83, 56.74], [-7.37, 0.05, 56.74], [-6.52, 7.02, 55.38], [-7.96, 3.98, 55.38], [-9.3, 3.13, 55.51], [-5.84, 5.52, 55.19], [-8.64, 5.49, 55.19], [-7.31, 0.35, 54.01], [-7.17, 3.53, 54.01], [-5.18, 4.31, 53.6], [-7.24, 1.94, 52.68], [-5.09, 5.95, 52.36], [-9.4, 5.05, 52.37], [-8.57, 4.62, 51.03], [-5.91, 6.38, 51.03], [-7.25, 5.51, 51.03], [-7.96, 3.1, 51.03], [-6.52, 0.78, 51.03], [-9.38, 5.05, 49.67], [-5.1, 5.95, 49.67], [-7.24, 1.94, 49.4], [-5.19, 4.31, 48.39], [-7.16, 3.58, 48.11], [-7.33, 0.3, 48.12], [-6.52, 6.99, 46.76], [-7.97, 4.01, 46.76], [-9.31, 3.13, 46.76], [-5.91, 5.47, 46.76], [-8.57, 5.53, 46.76], [-7.33, 0.3, 45.41], [-7.16, 3.58, 45.41], [-5.18, 4.31, 45.14], [-7.24, 1.94, 44.13], [-5.1, 5.95, 43.85], [-9.38, 5.05, 43.86], [-8.57, 4.62, 42.5], [-5.91, 6.38, 42.5], [-7.25, 5.51, 42.5], [-7.96, 3.1, 42.5], [-6.52, 0.78, 42.5], [-9.39, 5.05, 41.16], [-5.1, 5.96, 41.16], [-7.25, 1.94, 40.85], [-5.2, 4.32, 39.93], [-7.19, 3.53, 39.52], [-7.34, 0.33, 39.53], [-6.54, 7.02, 38.16], [-7.96, 3.97, 38.13], [-9.29, 3.11, 37.92], [-5.83, 5.54, 38.33], [-8.63, 5.47, 38.3], [-7.38, 0.06, 36.78], [-7.05, 3.78, 36.8], [-5.13, 4.35, 36.88], [-9.3, 6.69, 56.63], [-11.23, 6.21, 56.74], [-11.49, 2.42, 56.74], [-10.63, 2.27, 55.38], [-12.08, 6.36, 55.38], [-1.07, 5.5, 55.51], [-9.96, 0.77, 55.19], [-0.41, 0.74, 55.19], [-11.43, 2.72, 54.01], [-11.28, 5.91, 54.01], [-9.3, 6.69, 53.6], [-11.36, 4.31, 52.68], [-9.2, 1.2, 52.36], [-1.17, 0.3, 52.37], [-0.35, 6.99, 51.03], [-10.03, 1.64, 51.03], [-11.36, 0.76, 51.03], [-12.08, 5.47, 51.03], [-10.63, 3.16, 51.03], [-1.16, 0.3, 49.67], [-9.22, 1.2, 49.67], [-11.35, 4.31, 49.4], [-9.3, 6.69, 48.39], [-11.27, 5.95, 48.11], [-11.44, 2.67, 48.12], [-10.63, 2.24, 46.76], [-12.08, 6.38, 46.76], [-1.08, 5.51, 46.76], [-10.02, 0.72, 46.76], [-0.35, 0.78, 46.76], [-11.44, 2.67, 45.41], [-11.27, 5.95, 45.41], [-9.3, 6.69, 45.14], [-11.36, 4.31, 44.13], [-9.22, 1.2, 43.85], [-1.16, 0.3, 43.86], [-0.35, 6.99, 42.5], [-10.03, 1.64, 42.5], [-11.36, 0.76, 42.5], [-12.08, 5.47, 42.5], [-10.63, 3.16, 42.5], [-1.17, 0.3, 41.16], [-9.21, 1.2, 41.16], [-11.35, 4.32, 40.85], [-9.29, 6.69, 39.9], [-11.25, 5.95, 39.56], [-11.4, 2.73, 39.51], [-10.63, 2.28, 38.12], [-12.06, 6.36, 38.19], [-1.03, 5.46, 38.19], [-9.98, 0.76, 38.28], [-0.42, 0.73, 38.32], [-11.53, 2.47, 36.78], [-11.25, 6.14, 36.81], [-9.32, 6.66, 36.82], [-1.07, 1.94, 56.63], [-3.0, 1.46, 56.74], [-3.26, 4.8, 56.74], [-2.41, 4.65, 55.38], [-3.85, 1.61, 55.38], [-5.19, 0.75, 55.51], [-1.73, 3.15, 55.19], [-4.52, 3.11, 55.19], [-3.2, 5.1, 54.01], [-3.06, 1.16, 54.01], [-1.07, 1.94, 53.6], [-3.13, 6.69, 52.68], [-0.98, 3.57, 52.36], [-5.28, 2.68, 52.37], [-4.46, 2.24, 51.03], [-1.8, 4.01, 51.03], [-3.14, 3.13, 51.03], [-3.85, 0.72, 51.03], [-2.4, 5.53, 51.03], [-5.27, 2.67, 49.67], [-0.99, 3.58, 49.67], [-3.13, 6.69, 49.4], [-1.07, 1.94, 48.39], [-3.04, 1.2, 48.11], [-3.21, 5.05, 48.12], [-2.4, 4.62, 46.76], [-3.86, 1.64, 46.76], [-5.19, 0.76, 46.76], [-1.79, 3.1, 46.76], [-4.46, 3.16, 46.76], [-3.21, 5.05, 45.41], [-3.05, 1.2, 45.41], [-1.07, 1.94, 45.14], [-3.13, 6.69, 44.13], [-0.99, 3.58, 43.85], [-5.27, 2.67, 43.86], [-4.46, 2.24, 42.5], [-1.8, 4.01, 42.5], [-3.14, 3.13, 42.5], [-3.85, 0.72, 42.5], [-2.4, 5.53, 42.5], [-5.29, 2.68, 41.16], [-0.97, 3.57, 41.16], [-3.13, 6.69, 40.86], [-1.06, 1.93, 39.92], [-3.07, 1.16, 39.55], [-3.2, 5.06, 39.59], [-2.38, 4.63, 38.23], [-3.88, 1.63, 38.2], [-5.24, 0.81, 38.07], [-1.75, 3.11, 38.35], [-4.51, 3.15, 38.36], [-3.19, 4.87, 36.87], [-3.06, 1.44, 36.83], [-1.11, 1.92, 36.86]], "largest_force_eV_per_A": 0.013}, "notes_on_the_results": {"warnings": ["The slab of Sb₂TeSe₂ carries a field, by which its levels are put 0.76 eV lower at the interface than in its middle. The values are less sure for that.", "In the slab of Sb₂TeSe₂, the elements' potentials have shifted from the bulk's by amounts that differ by 0.32 eV, and their mean places its edges.", "Spin–orbit coupling may close or invert Sb₂TeSe₂'s gap, so its edges may be out by a few tenths of an eV.", "The comparison with measurements had no search of the whole zone, and took every spin–orbit shift from r²SCAN, so it doesn't test how the edges of Sb₂TeSe₂ are found here."], "why_null": "Values of bare_ionisation_energy_eV and bare_electron_affinity_eV that aren't known to be sound are left out."}, "run_times": ["structure search with the learned potential PET-MAD and D3 (255 atoms): 835 s on 16 vCPUs (AMD EPYC).", "r²SCAN+rVV10 potentials and edges of a bulk crystal in our DFT code, 2 runs (5 to 11 atoms): 5 to 6 s each on 16 vCPUs (AMD EPYC).", "HSE06 band edges of a bulk crystal in our DFT code, 2 runs (5 to 11 atoms): 7 to 21 s each on 16 vCPUs (AMD EPYC, Intel Xeon).", "r²SCAN+rVV10 relaxation of a slab in our DFT code, 3 runs (90 to 255 atoms): 173 to 1,602 s each on 16 vCPUs (Intel Xeon).", "r²SCAN+rVV10 single point of a slab in our DFT code, 3 runs (90 to 255 atoms): 74 to 1,729 s each on 16 vCPUs (AMD EPYC, Intel Xeon).", "HSE06 band edges of Sb₂TeSe₂, at listed points and over the zone, in our DFT code (5 atoms): 22 s on 16 vCPUs (Intel Xeon).", "HSE06 band edges of Sb₂TeSe₂ over the zone, without and with spin–orbit coupling, each started from r²SCAN, in our DFT code (5 atoms): 251 s on 16 vCPUs (Intel Xeon).", "HSE06 band edges of Sc₂Si₂O₇, at listed points and over the zone, in our DFT code (11 atoms): 10 s on 16 vCPUs (AMD EPYC)."]}